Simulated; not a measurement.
{"material": "Fm-3m CaS(100) on P6₃/mmc InSe(0001)", "family": "junctions of semiconductors and insulators", "design": {"substrate": "InSe", "film": "CaS", "fit": 1}, "method": "One abrupt interface between two stoichiometric slabs in vacuum, at 0 K, with the film strained to the substrate. Indices are on the axes of each space group's standard setting. Each crystal was relaxed beforehand in r²SCAN+rVV10 in VASP. The learned potential PET-MAD ranked its faces and endings, and with D3 chose the arrangement, and but for magnetic metals and some other magnets set the film's thinning and inner displacements and each slab's far face, which DFT holds as they are. r²SCAN+rVV10 in our DFT code (PAW, 480 eV, dipole correction) relaxed up to 6 Å on each side of the interface, and the same atoms of each slab alone, for up to three pairs of endings. The values are those of the pair with the highest work of separation less the cost of its two cuts, which is the potential's less what the bare slabs gain in DFT. Band edges are those of the unstrained bulk crystals in HSE06, plus any spin–orbit shift from r²SCAN in VASP, lined up by the atoms' potentials in each slab's middle, and followed to the interface along any field there.", "check_against_measurements": {"summary": "The valence offsets were compared with published measurements on 103 pairs, whatever face was measured, and the conduction offsets on 40, many of them derived from measured gaps. They were 0.91 and 0.93 eV off (root mean square). Half of the valence offsets were within 0.38 eV, but 19 missed by over 1 eV, and the worst by 3.9 eV. Sorted afterwards, those with a face that is said to be made neutral by a partly filled plane, or with a warning of a field, did no better than predicting no change, and those with a gap of over 6 eV were about 1.2 eV off. The work and the dipole are unchecked. About a fifth of the library was added after this comparison: most of its magnets, ordered alloys and semimetals, every crystal of over 24 atoms, and those with Pr, Nd or a noble gas.", "properties": {"valence offset": {"bar": "missed, with a mean error in a change of 0.92 eV, against a bar of 0.35 and 1.76 for predicting no change", "least_change_taken_as_resolved": "0.95 eV"}, "conduction offset": {"bar": "missed, with a mean error in a change of 0.70 eV, against a bar of 0.35 and 1.42 for predicting no change", "least_change_taken_as_resolved": "0.95 eV"}}}, "known_limit": "Our DFT code often warns that a k-mesh, which is shifted off Γ, lacks the crystal's symmetry. For 107 bulk crystals with that warning, the HSE06 gaps were within 0.1 eV of VASP's. Its effect on the slabs is untested.", "warnings": ["Nothing tests how far the two crystals would react in time, or whether this interface could be grown. Other faces, endings or oxygen contents can give very different values."], "substrate": {"formula": "InSe", "space_group": "P6_3/mmc", "lattice_lengths_A": [4.026, 4.026, 16.911], "face": "(0001)", "cells_in_the_ending": 1, "outer_planes_before_relaxing": "Se, In at 1.3 Å", "on_the_relaxed_bare_face": "each element's outermost atom lies at a depth of 0.0 Å for Se and 1.3 Å for In", "hse06_gap_eV": 1.12, "r2scan_rvv10_gap_without_spin_orbit_coupling_eV": 0.81, "spin_orbit_coupling_included": true, "bare_ionisation_energy_eV": 5.69, "bare_electron_affinity_eV": 4.57}, "film": {"formula": "CaS", "space_group": "Fm-3m", "lattice_lengths_A": [5.684, 5.684, 5.684], "face": "(100)", "cells_in_the_ending": 1, "outer_planes_before_relaxing": "CaS, CaS at 2.8 Å", "on_the_relaxed_bare_face": "each element's outermost atom lies at a depth of 0.0 Å for S and 0.1 Å for Ca", "note": "The lattice lengths are the unstrained crystal's, and the bare levels the strained film's.", "hse06_gap_eV": 3.4, "r2scan_rvv10_gap_without_spin_orbit_coupling_eV": 2.75, "spin_orbit_coupling_included": false, "bare_ionisation_energy_eV": 5.44, "bare_electron_affinity_eV": 2.04}, "fit": "5 cells of CaS(100) on 6 of InSe(0001), with [011] along [11-20], in 84.2 Å² and 142 atoms; the film is strained by +4.1% and +0.2% in the plane and −0.6% along its normal", "values": {"valence_offset_eV": 0.07, "conduction_offset_eV": 2.34, "work_of_separation_J_per_m2": 0.27, "shortest_distance_across_A": 3.4, "interface_dipole_eV": -0.19, "alignment": "between types I and II, as the two valence edges are nearly level"}, "standard_errors": {}, "definitions": {"valence_offset_eV": "The film's valence edge less the substrate's.", "conduction_offset_eV": "The film's conduction edge less the substrate's.", "work_of_separation_J_per_m2": "The energy to part the interface into two relaxed slabs, with the film still strained.", "shortest_distance_across_A": "The shortest distance between an atom of the substrate and one of the film.", "interface_dipole_eV": "How far joining raises the film's levels against the substrate's, from where a common vacuum level puts them."}, "search": ["the learned potential PET-MAD, with D3's dispersion, relaxed 32 placings, and has a work of separation of 0.34 J/m² for this one", "InSe ends, before relaxing and in one cell of its face, in Se, In at 1.3 Å", "CaS ends, before relaxing and in one cell of its face, in CaS, CaS at 2.8 Å"], "other_endings": [], "bonding": "shortest distance across 3.40 Å (Ca–Se, the film's atom first); contacts within 1.17 times their covalent radii and 0.7 Å of both atoms' shortest: Ca–Se 1.2 per nm² at 3.40 Å", "structure": {"cell_A": [[4.026, 0.0, 0.0], [0.0, 20.918, 0.0], [0.0, 0.0, 56.0]], "symbols": "Se In In Se Se In In Se Se In In Se Se In In Se Se In In Se Se In In Se Se In In Se Se In In Se Se In In Se Se In In Se Se In In Se Se In In Se Se In In Se Se In In Se Se In In Se Se In In Se Se In In Se Se In In Se Ca S Ca S Ca S Ca S Ca S Ca S Ca S Ca S Ca S Ca S Ca S Ca S Ca S Ca S Ca S Ca S Ca S Ca S Ca S Ca S Ca S Ca S Ca S Ca S Ca S Ca S Ca S Ca S Ca S Ca S Ca S Ca S Ca S Ca S Ca S", "substrate_atoms": 72, "positions_from_the_learned_potential_A": [[0.01, 2.33, 6.78], [2.02, 1.17, 8.05], [2.01, 1.16, 10.85], [0.0, 2.32, 12.11], [2.01, 1.16, 15.24], [0.0, 2.32, 16.51], [0.0, 2.32, 19.3], [2.01, 1.16, 20.57], [0.0, 2.32, 23.7], [2.02, 1.16, 24.93], [2.05, 1.17, 27.69], [0.05, 2.29, 29.0], [2.02, 5.82, 6.78], [0.01, 4.66, 8.05], [0.0, 4.65, 10.85], [2.01, 5.81, 12.11], [0.0, 4.65, 15.24], [2.01, 5.81, 16.51], [2.01, 5.81, 19.3], [0.0, 4.65, 20.57], [2.01, 5.81, 23.7], [4.02, 4.65, 24.95], [4.0, 4.6, 27.72], [1.97, 5.72, 29.04], [0.01, 9.3, 6.78], [2.02, 8.14, 8.05], [2.01, 8.13, 10.85], [0.0, 9.3, 12.11], [2.01, 8.13, 15.24], [0.0, 9.3, 16.51], [0.0, 9.3, 19.3], [2.01, 8.13, 20.57], [0.0, 9.3, 23.7], [2.02, 8.13, 24.96], [2.04, 8.06, 27.77], [0.05, 9.23, 29.07], [2.02, 12.79, 6.78], [0.01, 11.63, 8.05], [0.0, 11.62, 10.85], [2.01, 12.78, 12.11], [0.0, 11.62, 15.24], [2.01, 12.78, 16.51], [2.01, 12.78, 19.3], [0.0, 11.62, 20.57], [2.01, 12.78, 23.7], [4.02, 11.62, 24.98], [4.01, 11.59, 27.81], [1.97, 12.8, 29.08], [0.01, 16.28, 6.78], [2.02, 15.11, 8.05], [2.01, 15.11, 10.85], [0.0, 16.27, 12.11], [2.01, 15.11, 15.24], [0.0, 16.27, 16.51], [0.0, 16.27, 19.3], [2.01, 15.11, 20.57], [0.0, 16.27, 23.7], [2.02, 15.11, 24.97], [2.05, 15.14, 27.78], [0.05, 16.34, 29.05], [2.02, 19.76, 6.78], [0.01, 18.6, 8.05], [0.0, 18.59, 10.85], [2.01, 19.76, 12.11], [0.0, 18.59, 15.24], [2.01, 19.76, 16.51], [2.01, 19.76, 19.3], [0.0, 18.59, 20.57], [2.01, 19.76, 23.7], [4.02, 18.6, 24.96], [4.0, 18.65, 27.74], [1.97, 19.81, 29.03], [1.11, 4.62, 49.14], [3.12, 2.53, 49.22], [3.12, 2.53, 46.41], [1.11, 4.62, 46.37], [1.11, 4.62, 43.57], [3.12, 2.53, 43.57], [3.12, 2.53, 40.74], [1.11, 4.62, 40.74], [1.11, 4.62, 37.92], [3.12, 2.53, 37.92], [3.11, 2.53, 35.07], [1.11, 4.63, 35.11], [1.12, 4.64, 32.3], [3.08, 2.53, 32.31], [1.11, 0.44, 49.14], [3.12, 19.26, 49.22], [3.12, 19.27, 46.41], [1.11, 0.44, 46.37], [1.11, 0.44, 43.57], [3.12, 19.27, 43.57], [3.12, 19.27, 40.74], [1.11, 0.44, 40.74], [1.11, 0.44, 37.92], [3.12, 19.27, 37.92], [3.12, 19.25, 35.07], [1.11, 0.44, 35.11], [1.11, 0.42, 32.31], [3.16, 19.24, 32.31], [1.11, 17.17, 49.14], [3.12, 15.08, 49.22], [3.12, 15.08, 46.41], [1.11, 17.17, 46.37], [1.11, 17.17, 43.57], [3.12, 15.08, 43.57], [3.12, 15.08, 40.74], [1.11, 17.17, 40.74], [1.11, 17.17, 37.92], [3.12, 15.08, 37.92], [3.12, 15.07, 35.07], [1.11, 17.16, 35.11], [1.1, 17.14, 32.3], [3.1, 15.06, 32.3], [1.11, 12.99, 49.14], [3.12, 10.9, 49.22], [3.12, 10.9, 46.41], [1.11, 12.99, 46.37], [1.11, 12.99, 43.57], [3.12, 10.9, 43.57], [3.12, 10.9, 40.74], [1.11, 12.99, 40.74], [1.11, 12.99, 37.92], [3.12, 10.9, 37.92], [3.12, 10.9, 35.07], [1.11, 12.99, 35.11], [1.13, 12.98, 32.3], [3.12, 10.9, 32.3], [1.11, 8.8, 49.14], [3.12, 6.71, 49.22], [3.12, 6.72, 46.41], [1.11, 8.81, 46.37], [1.11, 8.81, 43.57], [3.12, 6.72, 43.57], [3.12, 6.72, 40.74], [1.11, 8.81, 40.74], [1.11, 8.81, 37.92], [3.12, 6.72, 37.92], [3.12, 6.72, 35.07], [1.11, 8.81, 35.11], [1.09, 8.82, 32.3], [3.15, 6.73, 32.29]], "relaxed_positions_A": [[0.01, 2.33, 6.78], [2.02, 1.17, 8.05], [2.01, 1.16, 10.85], [0.0, 2.32, 12.11], [2.01, 1.16, 15.24], [0.0, 2.32, 16.51], [0.0, 2.32, 19.3], [2.01, 1.16, 20.57], [0.0, 2.32, 23.7], [2.02, 1.16, 24.94], [2.04, 1.18, 27.69], [0.04, 2.3, 28.97], [2.02, 5.82, 6.78], [0.01, 4.66, 8.05], [0.0, 4.65, 10.85], [2.01, 5.81, 12.11], [0.0, 4.65, 15.24], [2.01, 5.81, 16.51], [2.01, 5.81, 19.3], [0.0, 4.65, 20.57], [2.01, 5.81, 23.7], [4.02, 4.64, 24.95], [4.01, 4.61, 27.72], [1.98, 5.74, 29.02], [0.01, 9.3, 6.78], [2.02, 8.14, 8.05], [2.01, 8.13, 10.85], [0.0, 9.3, 12.11], [2.01, 8.13, 15.24], [0.0, 9.3, 16.51], [0.0, 9.3, 19.3], [2.01, 8.13, 20.57], [0.0, 9.3, 23.7], [2.02, 8.13, 24.97], [2.03, 8.08, 27.77], [0.03, 9.25, 29.05], [2.02, 12.79, 6.78], [0.01, 11.63, 8.05], [0.0, 11.62, 10.85], [2.01, 12.78, 12.11], [0.0, 11.62, 15.24], [2.01, 12.78, 16.51], [2.01, 12.78, 19.3], [0.0, 11.62, 20.57], [2.01, 12.78, 23.7], [4.02, 11.62, 24.98], [4.02, 11.6, 27.8], [1.99, 12.8, 29.05], [0.01, 16.28, 6.78], [2.02, 15.11, 8.05], [2.01, 15.11, 10.85], [0.0, 16.27, 12.11], [2.01, 15.11, 15.24], [0.0, 16.27, 16.51], [0.0, 16.27, 19.3], [2.01, 15.11, 20.57], [0.0, 16.27, 23.7], [2.02, 15.11, 24.97], [2.04, 15.14, 27.78], [0.04, 16.34, 29.03], [2.02, 19.76, 6.78], [0.01, 18.6, 8.05], [0.0, 18.59, 10.85], [2.01, 19.76, 12.11], [0.0, 18.59, 15.24], [2.01, 19.76, 16.51], [2.01, 19.76, 19.3], [0.0, 18.59, 20.57], [2.01, 19.76, 23.7], [4.02, 18.6, 24.96], [4.01, 18.65, 27.73], [1.98, 19.8, 29.0], [1.11, 4.62, 49.14], [3.12, 2.53, 49.22], [3.12, 2.53, 46.41], [1.1, 4.62, 46.37], [1.1, 4.62, 43.57], [3.12, 2.53, 43.57], [3.12, 2.53, 40.74], [1.1, 4.62, 40.74], [1.1, 4.62, 37.92], [3.12, 2.53, 37.92], [3.11, 2.53, 35.1], [1.1, 4.63, 35.11], [1.11, 4.64, 32.34], [3.08, 2.54, 32.3], [1.11, 0.43, 49.14], [3.12, 19.26, 49.22], [3.12, 19.26, 46.41], [1.1, 0.44, 46.37], [1.1, 0.44, 43.57], [3.12, 19.26, 43.57], [3.12, 19.26, 40.74], [1.1, 0.44, 40.74], [1.1, 0.44, 37.92], [3.12, 19.26, 37.92], [3.12, 19.25, 35.1], [1.1, 0.43, 35.11], [1.1, 0.43, 32.35], [3.15, 19.24, 32.29], [1.11, 17.17, 49.14], [3.12, 15.08, 49.22], [3.12, 15.08, 46.41], [1.1, 17.17, 46.37], [1.1, 17.17, 43.57], [3.12, 15.08, 43.57], [3.12, 15.08, 40.74], [1.1, 17.17, 40.74], [1.1, 17.17, 37.92], [3.12, 15.08, 37.92], [3.11, 15.07, 35.09], [1.1, 17.16, 35.11], [1.09, 17.15, 32.34], [3.1, 15.06, 32.28], [1.11, 12.98, 49.14], [3.12, 10.89, 49.22], [3.12, 10.9, 46.41], [1.1, 12.99, 46.37], [1.1, 12.99, 43.57], [3.12, 10.9, 43.57], [3.12, 10.9, 40.74], [1.1, 12.99, 40.74], [1.1, 12.99, 37.92], [3.12, 10.9, 37.92], [3.11, 10.9, 35.09], [1.1, 12.98, 35.11], [1.11, 12.98, 32.33], [3.11, 10.9, 32.26], [1.11, 8.8, 49.14], [3.12, 6.71, 49.22], [3.12, 6.71, 46.41], [1.1, 8.8, 46.37], [1.1, 8.8, 43.57], [3.12, 6.71, 43.57], [3.12, 6.71, 40.74], [1.1, 8.8, 40.74], [1.1, 8.8, 37.92], [3.12, 6.71, 37.92], [3.12, 6.72, 35.09], [1.1, 8.81, 35.11], [1.09, 8.82, 32.33], [3.14, 6.74, 32.28]], "largest_force_eV_per_A": 0.014}, "run_times": ["structure search with the learned potential PET-MAD and D3 (142 atoms): 147 s on 16 vCPUs (AMD EPYC).", "r²SCAN+rVV10 potentials and edges of a bulk crystal in our DFT code, 2 runs (2 to 8 atoms): 4 to 8 s each on 16 vCPUs (AMD EPYC, Intel Xeon).", "HSE06 band edges of a bulk crystal in our DFT code, 2 runs (2 to 8 atoms): 10 to 14 s each on 16 vCPUs (Intel Xeon).", "r²SCAN+rVV10 relaxation of a slab in our DFT code, 3 runs (70 to 142 atoms): 68 to 867 s each on 16 vCPUs (AMD EPYC, Intel Xeon).", "r²SCAN+rVV10 single point of a slab in our DFT code, 3 runs (70 to 142 atoms): 67 to 628 s each on 16 vCPUs (AMD EPYC, Intel Xeon)."]}